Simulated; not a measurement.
{"material": "P-6m2 TaN(10-11) on I-42d CaGeN₂(110)", "family": "metals on semiconductors and insulators", "design": {"substrate": "CaGeN2", "film": "TaN P-6m2", "fit": 1}, "method": "One abrupt interface between two stoichiometric slabs in vacuum, at 0 K, with the film strained to the substrate. Indices are on the axes of each space group's standard setting. Each crystal was relaxed beforehand in r²SCAN+rVV10 in VASP. The learned potential PET-MAD ranked its faces and endings, and with D3 chose the arrangement, and but for magnetic metals and some other magnets set the film's thinning and inner displacements and each slab's far face, which DFT holds as they are. r²SCAN+rVV10 in our DFT code (PAW, 480 eV, dipole correction) relaxed up to 6 Å on each side of the interface, and the same atoms of each slab alone, for up to three pairs of endings. The values are those of the pair with the highest work of separation less the cost of its two cuts, which is the potential's less what the bare slabs gain in DFT. Band edges are those of the unstrained bulk crystals in HSE06, plus any spin–orbit shift from r²SCAN in VASP, lined up by the atoms' potentials in each slab's middle, and followed to the interface along any field there.", "check_against_measurements": {"summary": "The barriers were compared with published measurements on 249 pairs, whatever face was measured and with a pair's two barriers related by its measured gap, and were 0.45 eV off for electrons and 0.53 for holes (root mean square), with the largest misses on wide gaps. Their differences between two substrates under one metal beat predicting none, though for electrons only narrowly without the gaps of over 5 eV, but those between two metals on one substrate didn't: they were 0.44 eV off against 0.38, though 70% of those measured at 0.2 eV or more had the right sign. The works were compared with those of 62 pairs, mostly from liquid drops on ceramics or glass and then raised by 28% (the median by which the solid metals' calculated surface energies exceed their liquids' measured surface tensions), and were 0.76 J/m² too high on average, most of all on nitrides, SiC and diamond, and their differences were worse than predicting none (1.04 against 0.54 J/m²). The dipole is unchecked. Where two metals' barriers were calculated to differ by 0.65 eV or more, the measured difference was typically a third of that, so a ranking of metals is the calculation's, and may not hold in real contacts. The 25 electron barriers that were calculated at 0.6 eV or less, with 1.5 eV or more for holes, were 0.5 eV too low on average. About a fifth of the library was added after this comparison: most of its magnets, ordered alloys and semimetals, every crystal of over 24 atoms, and those with Pr, Nd or a noble gas. Eleven electron barriers with those metals, seven of them Cr's, were then 0.77 eV off, or 0.43 without Cr on BN, which was 2.2 eV too low. Three more were stopped unfinished.", "properties": {"electron barrier": {"bar": "missed, with an error in a change of substrate of 0.63 eV, against a bar of 0.40 and 1.31 for predicting no change", "least_change_taken_as_resolved": "0.65 eV"}, "hole barrier": {"bar": "missed, with an error in a change of substrate of 0.80 eV, against a bar of 0.40 and 1.71 for predicting no change", "least_change_taken_as_resolved": "0.8 eV"}}, "failed": {"a barrier's change between two metals on one substrate": "an error of 0.44 eV, against a bar of 0.40 and 0.38 for predicting no change", "work of separation": "an error in a change of 1.04 J/m², against a bar of 0.45 and 0.54 for predicting no change"}}, "known_limit": "Against measurements of liquid metals on crystals with a gap, this method's works of separation did worse than predicting no change. They are those of ideal, clean faces, and can be many times the measured ones, above all on diamond, SiC and nitrides.", "warnings": ["Nothing tests how far the two crystals would react in time, or whether this interface could be grown. Other faces, endings or oxygen contents can give very different values."], "substrate": {"formula": "CaGeN2", "space_group": "I-42d", "lattice_lengths_A": [5.435, 5.435, 7.067], "face": "(110)", "cells_in_the_ending": 1, "outer_planes_before_relaxing": "N, CaGe at 0.3 Å, N at 0.6 Å, N at 1.9 Å", "on_the_relaxed_bare_face": "each element's outermost atom lies at a depth of 0.0 Å for N, 0.1 Å for Ca and 0.6 Å for Ge", "hse06_gap_eV": 4.01, "r2scan_rvv10_gap_without_spin_orbit_coupling_eV": 3.28, "spin_orbit_coupling_included": true, "bare_ionisation_energy_eV": 5.05, "bare_electron_affinity_eV": 1.04}, "film": {"formula": "TaN", "space_group": "P-6m2", "lattice_lengths_A": [2.931, 2.931, 2.881], "face": "(10-11)", "cells_in_the_ending": 1, "outer_planes_before_relaxing": "Ta, N at 0.3 Å, Ta at 1.9 Å, N at 2.2 Å", "on_the_relaxed_bare_face": "each element's outermost atom lies at a depth of 0.0 Å for Ta and 0.3 Å for N", "note": "The lattice lengths are the unstrained crystal's, and the bare levels the strained film's.", "bare_work_function_eV": 4.01}, "fit": "7 cells of TaN(10-11) on 3 of CaGeN₂(110), with [10-1-2] along [1-10], in 81.5 Å² and 218 atoms; the film is strained by +3.4% and +0.1% in the plane and −0.5% along its normal", "values": {"electron_barrier_eV": 1.31, "hole_barrier_eV": 2.7, "work_of_separation_J_per_m2": 3.57, "shortest_distance_across_A": 1.97, "interface_dipole_eV": 1.66}, "standard_errors": {}, "definitions": {"electron_barrier_eV": "The substrate's conduction edge less the Fermi level.", "hole_barrier_eV": "The Fermi level less the substrate's valence edge.", "work_of_separation_J_per_m2": "The energy to part the interface into two relaxed slabs, with the film still strained.", "shortest_distance_across_A": "The shortest distance between an atom of the substrate and one of the film.", "interface_dipole_eV": "How far joining raises the film's levels against the substrate's, from where a common vacuum level puts them."}, "search": ["the learned potential PET-MAD, with D3's dispersion, relaxed 32 placings, and has a work of separation of 3.52 J/m² for this one", "CaGeN₂ ends, before relaxing and in one cell of its face, in N, CaGe at 0.3 Å, N at 0.6 Å, N at 1.9 Å", "TaN ends, before relaxing and in one cell of its face, in Ta, N at 0.3 Å, Ta at 1.9 Å, N at 2.2 Å"], "other_endings": [], "bonding": "shortest distance across 1.97 Å (Ta–N, the film's atom first); contacts within 1.17 times their covalent radii and 0.7 Å of both atoms' shortest: Ta–N 9.8 per nm² at 1.97–2.48 Å, N–Ca 3.7 per nm² at 2.44–2.77 Å, Ta–Ge 4.9 per nm² at 2.62–3.03 Å, Ta–Ca 2.5 per nm² at 2.92–3.06 Å", "structure": {"cell_A": [[-5.659, 5.202, 0.0], [-4.345, -10.405, 0.0], [0.0, 0.0, 44.8]], "symbols": "N Ca Ge N N Ca Ge N N Ca Ge N N Ca Ge N N Ca Ge N N Ca Ge N N Ca Ge N N Ca Ge N N Ca Ge N N Ca Ge N N Ca Ge N N Ca Ge N N Ca Ge N N Ca Ge N N Ca Ge N N Ca Ge N N Ca Ge N N Ca Ge N N Ca Ge N N Ca Ge N N Ca Ge N N Ca Ge N N Ca Ge N N Ca Ge N N Ca Ge N N Ca Ge N N Ca Ge N N Ca Ge N N Ca Ge N N Ca Ge N N Ta N Ta N Ta N Ta N Ta N Ta N Ta N Ta N Ta N Ta N Ta N Ta N Ta N Ta N Ta N Ta N Ta N Ta N Ta N Ta N Ta N Ta N Ta N Ta N Ta N Ta N Ta N Ta N Ta N Ta N Ta N Ta N Ta N Ta N Ta N Ta N Ta N Ta N Ta N Ta N Ta N Ta N Ta N Ta N Ta N Ta N Ta N Ta N Ta", "substrate_atoms": 120, "positions_from_the_learned_potential_A": [[-0.77, -0.06, 6.82], [-5.12, -2.76, 6.94], [-7.61, 0.15, 7.45], [-2.92, -3.51, 7.55], [-2.95, -0.87, 8.85], [-4.65, -5.14, 9.04], [-2.4, -2.61, 9.1], [-6.26, 2.17, 9.34], [-3.22, -3.06, 10.7], [-7.78, 0.02, 11.03], [-5.0, -2.59, 10.98], [-0.36, -0.86, 11.29], [-5.81, 1.74, 12.6], [-2.39, -2.6, 12.9], [-4.78, -5.2, 12.9], [-3.43, -0.44, 13.21], [-0.82, -0.44, 14.52], [-5.0, -2.6, 14.82], [-7.83, 0.0, 14.82], [-2.77, -3.46, 15.13], [-2.98, -0.86, 16.44], [-4.78, -5.2, 16.75], [-2.39, -2.6, 16.75], [-6.26, 2.16, 17.05], [-3.21, -3.05, 18.36], [-2.17, -5.2, 18.67], [-5.0, -2.6, 18.67], [-0.37, -0.86, 18.97], [-5.75, 1.77, 20.31], [-2.22, -2.47, 20.48], [-4.82, -5.2, 20.57], [-3.47, -0.49, 20.98], [-0.84, -0.48, 22.24], [-4.83, -2.46, 22.29], [-2.2, -5.18, 22.47], [-2.59, -3.38, 22.57], [-3.06, -0.93, 24.25], [-4.87, -5.09, 24.3], [-2.42, -2.77, 24.31], [-6.23, 2.27, 24.78], [-5.56, -5.27, 6.82], [-5.56, 2.44, 6.94], [-2.39, 0.15, 7.45], [-3.36, 1.7, 7.55], [-7.73, -6.07, 8.85], [-5.09, 0.06, 9.04], [-2.84, 2.59, 9.1], [-5.39, -8.24, 9.34], [-3.66, 2.14, 10.7], [-2.56, 0.02, 11.03], [-5.44, 2.61, 10.98], [-5.15, -6.06, 11.29], [-4.94, -8.66, 12.6], [-7.17, -7.8, 12.9], [-5.22, 0.0, 12.9], [-8.22, -5.65, 13.21], [-5.6, -5.65, 14.52], [-5.44, 2.6, 14.82], [-2.61, 0.0, 14.82], [-3.2, 1.74, 15.13], [-7.77, -6.06, 16.44], [-5.22, 0.0, 16.75], [-7.17, -7.8, 16.75], [-5.39, -8.25, 17.05], [-3.65, 2.16, 18.36], [-2.61, 0.0, 18.67], [-5.44, 2.6, 18.67], [-5.16, -6.06, 18.97], [-4.96, -8.67, 20.28], [-7.16, -7.77, 20.55], [-5.23, 0.02, 20.57], [-8.26, -5.68, 20.96], [-5.66, -5.63, 22.17], [-5.41, 2.59, 22.54], [-2.61, 0.0, 22.56], [-2.97, 1.81, 22.75], [-7.66, -5.97, 24.31], [-5.42, -0.16, 24.36], [-7.08, -7.85, 24.45], [-5.08, -7.7, 24.86], [-5.99, -0.06, 6.82], [-4.69, -7.96, 6.94], [-7.17, -5.05, 7.45], [-8.14, -3.51, 7.55], [-8.17, -0.87, 8.85], [-9.87, -5.14, 9.04], [-7.62, -2.61, 9.1], [-5.83, -3.04, 9.34], [-8.44, -3.06, 10.7], [-7.34, -5.18, 11.03], [-4.57, -7.8, 10.98], [-5.58, -0.86, 11.29], [-5.38, -3.46, 12.6], [-7.61, -2.6, 12.9], [-4.35, -10.4, 12.9], [-2.99, -5.65, 13.21], [-6.04, -0.44, 14.52], [-4.56, -7.8, 14.82], [-7.39, -5.2, 14.82], [-7.99, -3.46, 15.13], [-2.55, -6.06, 16.44], [-4.35, -10.4, 16.75], [-7.61, -2.6, 16.75], [-5.82, -3.05, 17.05], [-8.43, -3.05, 18.36], [-7.39, -5.2, 18.67], [-4.56, -7.8, 18.67], [-5.59, -0.86, 18.97], [-5.42, -3.48, 20.25], [-7.61, -2.61, 20.57], [-0.02, 0.0, 20.61], [-3.08, -5.76, 20.95], [-6.09, -0.45, 22.15], [-4.59, -7.73, 22.47], [-7.42, -5.17, 22.53], [-8.02, -3.42, 22.77], [-8.06, -0.67, 24.34], [-4.38, -10.31, 24.42], [-7.54, -2.67, 24.41], [-5.6, -2.68, 24.47], [-5.32, -7.12, 37.98], [-7.42, -7.24, 37.73], [-6.84, -5.72, 36.17], [-5.22, -7.21, 35.87], [-6.64, -7.97, 34.26], [-6.81, -5.75, 33.97], [-8.22, -6.52, 32.4], [-6.6, -8.01, 32.08], [-5.95, -6.54, 30.53], [-8.19, -6.55, 30.21], [-5.74, -8.8, 28.7], [-5.91, -6.53, 28.31], [-7.33, -7.29, 26.93], [-5.24, 2.96, 26.43], [-7.13, -3.4, 37.98], [-9.22, -3.53, 37.73], [-8.65, -2.01, 36.17], [-7.03, -3.5, 35.87], [-8.44, -4.26, 34.26], [-8.62, -2.04, 33.97], [-4.37, -8.0, 32.4], [-8.41, -4.29, 32.08], [-7.76, -2.82, 30.53], [-4.34, -8.03, 30.2], [-7.54, -5.08, 28.65], [-7.73, -2.87, 28.3], [-9.15, -3.73, 26.86], [-5.74, -8.74, 26.53], [-3.27, -4.89, 37.98], [-5.37, -5.01, 37.73], [-4.79, -3.49, 36.17], [-3.17, -4.98, 35.87], [-4.59, -5.74, 34.26], [-4.76, -3.53, 33.97], [-6.17, -4.29, 32.4], [-4.55, -5.78, 32.08], [-3.9, -4.32, 30.52], [-6.13, -4.31, 30.2], [-3.69, -6.58, 28.61], [-3.88, -4.35, 28.25], [-5.27, -5.14, 26.71], [-7.56, -5.13, 26.39], [-5.08, -1.17, 37.98], [-7.17, -1.3, 37.73], [-6.6, 0.22, 36.17], [-4.98, -1.27, 35.87], [-6.39, -2.03, 34.26], [-6.57, 0.19, 33.97], [-7.98, -0.57, 32.4], [-6.36, -2.06, 32.08], [-5.72, -0.59, 30.52], [-7.95, -0.6, 30.18], [-5.49, -2.86, 28.68], [-5.65, -0.62, 28.28], [-7.05, -1.37, 26.84], [-3.61, -6.75, 26.33], [-1.22, -2.66, 37.98], [-3.32, -2.78, 37.73], [-2.74, -1.26, 36.17], [-6.78, 2.45, 35.87], [-2.54, -3.51, 34.26], [-2.71, -1.3, 33.97], [-4.12, -2.06, 32.4], [-2.5, -3.55, 32.08], [-1.86, -2.09, 30.52], [-4.1, -2.09, 30.2], [-7.31, 0.86, 28.58], [-1.84, -2.12, 28.27], [-3.26, -2.84, 26.85], [-5.5, -2.82, 26.41], [-3.03, 1.06, 37.98], [-5.12, 0.93, 37.73], [-4.55, 2.45, 36.17], [-2.93, 0.96, 35.87], [-4.34, 0.2, 34.26], [-4.52, 2.42, 33.97], [-5.93, 1.66, 32.4], [-4.31, 0.17, 32.08], [-3.67, 1.63, 30.54], [-5.9, 1.62, 30.19], [-3.42, -0.62, 28.65], [-3.63, 1.59, 28.32], [-4.95, 0.77, 26.75], [-7.36, 0.81, 26.32], [-9.18, -5.63, 37.98], [-1.27, -0.56, 37.73], [-5.04, -9.44, 36.17], [-9.08, -5.73, 35.87], [-6.15, 3.92, 34.26], [-5.01, -9.47, 33.97], [-2.08, 0.17, 32.4], [-6.11, 3.88, 32.08], [-9.81, -5.06, 30.54], [-2.04, 0.14, 30.21], [-5.26, 3.06, 28.65], [-9.78, -5.12, 28.31], [-1.14, -0.64, 26.76], [-3.29, -0.56, 26.38]], "relaxed_positions_A": [[-0.77, -0.06, 6.82], [-5.12, -2.76, 6.94], [-7.61, 0.15, 7.45], [-2.92, -3.51, 7.55], [-2.95, -0.87, 8.85], [-4.65, -5.14, 9.04], [-2.4, -2.61, 9.1], [-6.26, 2.17, 9.34], [-3.22, -3.06, 10.7], [-7.78, 0.02, 11.03], [-5.0, -2.59, 10.98], [-0.36, -0.86, 11.29], [-5.81, 1.74, 12.6], [-2.39, -2.6, 12.9], [-4.78, -5.2, 12.9], [-3.43, -0.44, 13.21], [-0.82, -0.44, 14.52], [-5.0, -2.6, 14.82], [-7.83, 0.0, 14.82], [-2.77, -3.46, 15.13], [-2.98, -0.86, 16.44], [-4.78, -5.2, 16.75], [-2.39, -2.6, 16.75], [-6.26, 2.16, 17.05], [-3.21, -3.05, 18.36], [-2.17, -5.2, 18.67], [-5.0, -2.6, 18.67], [-0.37, -0.86, 18.97], [-5.76, 1.76, 20.3], [-2.23, -2.47, 20.52], [-4.79, -5.2, 20.56], [-3.48, -0.49, 20.99], [-0.87, -0.55, 22.23], [-4.84, -2.48, 22.34], [-2.24, -5.24, 22.48], [-2.56, -3.41, 22.6], [-3.13, -0.92, 24.3], [-5.03, -5.12, 24.33], [-2.55, -2.81, 24.38], [-6.34, 2.33, 24.95], [-5.56, -5.27, 6.82], [-5.56, 2.44, 6.94], [-2.39, 0.15, 7.45], [-3.36, 1.7, 7.55], [-7.73, -6.07, 8.85], [-5.09, 0.06, 9.04], [-2.84, 2.59, 9.1], [-5.39, -8.24, 9.34], [-3.66, 2.14, 10.7], [-2.56, 0.02, 11.03], [-5.44, 2.61, 10.98], [-5.15, -6.06, 11.29], [-4.94, -8.66, 12.6], [-7.17, -7.8, 12.9], [-5.22, 0.0, 12.9], [-8.22, -5.65, 13.21], [-5.6, -5.65, 14.52], [-5.44, 2.6, 14.82], [-2.61, 0.0, 14.82], [-3.2, 1.74, 15.13], [-7.77, -6.06, 16.44], [-5.22, 0.0, 16.75], [-7.17, -7.8, 16.75], [-5.39, -8.25, 17.05], [-3.65, 2.16, 18.36], [-2.61, 0.0, 18.67], [-5.44, 2.6, 18.67], [-5.16, -6.06, 18.97], [-4.94, -8.68, 20.29], [-7.17, -7.81, 20.59], [-5.24, 0.01, 20.59], [-8.26, -5.72, 20.89], [-5.64, -5.64, 22.13], [-5.54, 2.48, 22.64], [-2.63, -0.02, 22.61], [-2.94, 1.8, 22.78], [-7.62, -6.0, 24.21], [-5.63, -0.3, 24.5], [-7.06, -7.82, 24.45], [-5.09, -7.64, 24.9], [-5.99, -0.06, 6.82], [-4.69, -7.96, 6.94], [-7.17, -5.05, 7.45], [-8.14, -3.51, 7.55], [-8.17, -0.87, 8.85], [-9.87, -5.14, 9.04], [-7.62, -2.61, 9.1], [-5.83, -3.04, 9.34], [-8.44, -3.06, 10.7], [-7.34, -5.18, 11.03], [-4.57, -7.8, 10.98], [-5.58, -0.86, 11.29], [-5.38, -3.46, 12.6], [-7.61, -2.6, 12.9], [-4.35, -10.4, 12.9], [-2.99, -5.65, 13.21], [-6.04, -0.44, 14.52], [-4.56, -7.8, 14.82], [-7.39, -5.2, 14.82], [-7.99, -3.46, 15.13], [-2.55, -6.06, 16.44], [-4.35, -10.4, 16.75], [-7.61, -2.6, 16.75], [-5.82, -3.05, 17.05], [-8.43, -3.05, 18.36], [-7.39, -5.2, 18.67], [-4.56, -7.8, 18.67], [-5.59, -0.86, 18.97], [-5.41, -3.47, 20.25], [-7.61, -2.62, 20.57], [-0.03, -0.02, 20.62], [-3.04, -5.74, 20.89], [-6.08, -0.43, 22.2], [-4.53, -7.68, 22.51], [-7.41, -5.24, 22.46], [-8.01, -3.51, 22.71], [-8.3, -0.96, 24.14], [-4.3, -10.27, 24.39], [-7.62, -2.8, 24.38], [-5.67, -2.71, 24.53], [-5.3, -6.97, 38.06], [-7.4, -7.1, 37.81], [-6.82, -5.58, 36.25], [-5.2, -7.07, 35.95], [-6.62, -7.83, 34.34], [-6.79, -5.61, 34.05], [-8.21, -6.37, 32.48], [-6.59, -7.86, 32.16], [-5.95, -6.38, 30.59], [-8.18, -6.39, 30.29], [-5.74, -8.63, 28.76], [-5.91, -6.38, 28.36], [-7.37, -7.14, 26.98], [-5.23, 3.2, 26.56], [-7.11, -3.26, 38.06], [-9.21, -3.38, 37.81], [-8.63, -1.86, 36.25], [-7.01, -3.35, 35.95], [-8.42, -4.11, 34.34], [-8.6, -1.89, 34.05], [-4.35, -7.86, 32.48], [-8.39, -4.15, 32.16], [-7.75, -2.68, 30.59], [-4.33, -7.87, 30.28], [-7.54, -4.92, 28.7], [-7.73, -2.71, 28.37], [-9.19, -3.53, 26.96], [-5.75, -8.59, 26.59], [-3.25, -4.74, 38.06], [-5.35, -4.87, 37.81], [-4.77, -3.35, 36.25], [-3.16, -4.84, 35.95], [-4.57, -5.6, 34.34], [-4.74, -3.38, 34.05], [-6.16, -4.14, 32.48], [-4.54, -5.63, 32.16], [-3.9, -4.17, 30.58], [-6.13, -4.16, 30.28], [-3.68, -6.42, 28.65], [-3.88, -4.2, 28.35], [-5.22, -5.0, 26.75], [-7.69, -5.02, 26.45], [-5.06, -1.03, 38.06], [-7.16, -1.15, 37.81], [-6.58, 0.37, 36.25], [-4.96, -1.12, 35.95], [-6.37, -1.88, 34.34], [-6.55, 0.34, 34.05], [-7.96, -0.43, 32.48], [-6.34, -1.92, 32.16], [-5.71, -0.45, 30.58], [-7.94, -0.45, 30.27], [-5.49, -2.71, 28.72], [-5.66, -0.47, 28.35], [-7.05, -1.22, 26.85], [-3.59, -6.6, 26.39], [-1.2, -2.51, 38.06], [-3.3, -2.64, 37.81], [-2.72, -1.12, 36.25], [-6.76, 2.59, 35.95], [-2.52, -3.37, 34.34], [-2.69, -1.15, 34.05], [-4.11, -1.91, 32.48], [-2.49, -3.4, 32.16], [-1.85, -1.94, 30.6], [-4.09, -1.94, 30.28], [-7.3, 1.01, 28.69], [-1.84, -1.93, 28.41], [-3.22, -2.65, 26.97], [-5.49, -2.74, 26.49], [-3.01, 1.2, 38.06], [-5.11, 1.08, 37.81], [-4.53, 2.6, 36.25], [-2.91, 1.11, 35.95], [-4.32, 0.35, 34.34], [-4.5, 2.56, 34.05], [-5.91, 1.8, 32.48], [-4.29, 0.31, 32.16], [-3.66, 1.78, 30.6], [-5.89, 1.77, 30.28], [-3.44, -0.46, 28.71], [-3.64, 1.74, 28.4], [-4.96, 0.93, 26.84], [-7.3, 1.14, 26.52], [-9.16, -5.49, 38.06], [-1.25, -0.41, 37.81], [-5.02, -9.29, 36.25], [-9.06, -5.58, 35.95], [-6.13, 4.06, 34.34], [-4.99, -9.33, 34.05], [-2.06, 0.32, 32.48], [-6.09, 4.03, 32.16], [-9.8, -4.9, 30.61], [-2.04, 0.3, 30.3], [-5.26, 3.23, 28.72], [-9.79, -4.93, 28.42], [-1.14, -0.45, 26.83], [-3.29, -0.43, 26.44]], "largest_force_eV_per_A": 0.036}, "run_times": ["structure search with the learned potential PET-MAD and D3 (218 atoms): 591 s on 16 vCPUs (AMD EPYC).", "r²SCAN+rVV10 potentials and edges of a bulk crystal in our DFT code (8 atoms): 5 s on 16 vCPUs (AMD EPYC).", "HSE06 band edges of a bulk crystal in our DFT code (8 atoms): 9 s on 16 vCPUs (Intel Xeon).", "r²SCAN+rVV10 relaxation of a slab in our DFT code, 3 runs (98 to 218 atoms): 69 to 1,023 s each on 16 vCPUs (AMD EPYC, Intel Xeon).", "r²SCAN+rVV10 single point of a slab in our DFT code (218 atoms): 436 s on 60 vCPUs (Intel Xeon).", "r²SCAN+rVV10 single point of a slab in our DFT code, 2 runs (98 to 120 atoms): 166 to 297 s each on 16 vCPUs (AMD EPYC)."]}